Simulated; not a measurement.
{"material": "Fd-3m Ge(100) on P4₂/mnm GeO₂(100)", "family": "junctions of semiconductors and insulators", "design": {"substrate": "GeO2", "film": "Ge", "fit": 1}, "method": "One abrupt interface between two stoichiometric slabs in vacuum, at 0 K, with the film strained to the substrate. Each crystal was relaxed beforehand in r²SCAN+rVV10 in VASP. The learned potential PET-MAD ranked its faces and endings, and with D3 chose the arrangement, and but for a ferromagnet set the film's thinning and inner displacements and each slab's far face, which DFT holds as they are. r²SCAN+rVV10 in our DFT code (PAW, 480 eV, dipole correction) relaxed up to 6 Å on each side of the interface, and the same atoms of each slab alone, for up to three pairs of endings. The values are those of the pair with the highest work of separation less what its two cuts cost in the potential. Band edges are those of the unstrained bulk crystals in HSE06, plus any spin–orbit shift from r²SCAN in VASP, lined up by the atoms' potentials in each slab's middle, and followed to the interface along any field there.", "check_against_measurements": {"summary": "The valence offsets were compared with published measurements on 103 pairs, whatever face was measured, and the conduction offsets on 40, many of them derived from measured gaps. They were 0.91 and 0.93 eV off (root mean square). Half of the valence offsets were within 0.38 eV, but 19 missed by over 1 eV, and the worst by 3.9 eV. Sorted afterwards, those with a face that is said to be made neutral by a partly filled plane, or with a warning of a field, did no better than predicting no change, and those with a gap of over 6 eV were about 1.2 eV off. The work and the dipole are unchecked. About a fifth of the library was added after this comparison: most of its magnets, ordered alloys and semimetals, every crystal of over 24 atoms, and those with Pr, Nd or a noble gas.", "properties": {"valence offset": {"bar": "missed, with a mean error in a change of 0.92 eV, against a bar of 0.35 and 1.76 for predicting no change", "least_change_taken_as_resolved": "0.95 eV"}, "conduction offset": {"bar": "missed, with a mean error in a change of 0.70 eV, against a bar of 0.35 and 1.42 for predicting no change", "least_change_taken_as_resolved": "0.95 eV"}}}, "known_limit": "Our DFT code often warns that a k-mesh, which is shifted off Γ, lacks the crystal's symmetry. For 107 bulk crystals with that warning, the HSE06 gaps were within 0.1 eV of VASP's. Its effect on the slabs is untested. A slab of diamond, Si, Ge or a Si–Ge alloy has its far face, away from the interface, capped with hydrogen, which the counts of atoms include.", "warnings": ["Nothing tests whether the two crystals would react, or whether this interface could be grown. Other faces, endings or oxygen contents can give very different values."], "substrate": {"formula": "GeO2", "space_group": "P4_2/mnm", "lattice_lengths_A": [4.4, 4.4, 2.875], "face": "(100)", "cells_in_the_ending": 1, "outer_planes_before_relaxing": "O, Ge at 0.9 Å, O at 1.7 Å, O at 2.2 Å", "hse06_gap_eV": 3.75, "spin_orbit_coupling_included": true, "bare_ionisation_energy_eV": 9.58, "bare_electron_affinity_eV": 5.83}, "film": {"formula": "Ge", "space_group": "Fd-3m", "lattice_lengths_A": [5.658, 5.658, 5.658], "face": "(100)", "cells_in_the_ending": 1, "outer_planes_before_relaxing": "Ge, Ge at 1.4 Å, Ge at 2.8 Å", "hse06_gap_eV": 0.67, "spin_orbit_coupling_included": true, "bare_ionisation_energy_eV": 4.56, "bare_electron_affinity_eV": 3.89}, "fit": "3 cells of Ge(100) on 4 of GeO₂(100), with [001] along [001], in 50.6 Å² and 150 atoms; the film is strained by +3.7% and +1.6% in the plane and −2.4% along its normal", "values": {"valence_offset_eV": 3.32, "conduction_offset_eV": 0.24, "work_of_separation_J_per_m2": 1.04, "shortest_distance_across_A": 1.88, "interface_dipole_eV": -1.7, "alignment": "staggered (type II), with the lower conduction edge in GeO₂ and the higher valence edge in Ge"}, "standard_errors": {}, "definitions": {"valence_offset_eV": "The film's valence edge less the substrate's.", "conduction_offset_eV": "The film's conduction edge less the substrate's.", "work_of_separation_J_per_m2": "The energy to part the interface into two relaxed slabs, with the film still strained.", "shortest_distance_across_A": "The shortest distance between an atom of the substrate and one of the film.", "interface_dipole_eV": "How far joining raises the film's levels against the substrate's, from where a common vacuum level puts them."}, "search": ["the learned potential PET-MAD, with D3's dispersion, relaxed 32 placings, and has a work of separation of 0.98 J/m² for this one", "GeO₂ ends, before relaxing and in one cell of its face, in O, Ge at 0.9 Å, O at 1.7 Å, O at 2.2 Å", "Ge ends, before relaxing and in one cell of its face, in Ge, Ge at 1.4 Å, Ge at 2.8 Å"], "other_endings": [], "bonding": "shortest distance across 1.88 Å (Ge–O, the film's atom first); contacts within 1.17 times their covalent radii and 0.7 Å of both atoms' shortest: Ge–O 4.0 per nm² at 1.88–1.91 Å, Ge–Ge 2.0 per nm² at 2.55 Å", "structure": {"cell_A": [[-5.751, 0.0, 0.0], [-2.875, -8.799, 0.0], [0.0, 0.0, 53.76]], "symbols": "O Ge O O Ge O O Ge O O Ge O O Ge O O Ge O O Ge O O Ge O O Ge O O Ge O O Ge O O Ge O O Ge O O Ge O O Ge O O Ge O O Ge O O Ge O O Ge O O Ge O O Ge O O Ge O O Ge O O Ge O O Ge O O Ge O O Ge O O Ge O O Ge O O Ge O O Ge O O Ge O Ge Ge Ge Ge Ge Ge Ge Ge Ge Ge Ge Ge Ge Ge Ge Ge H H Ge Ge Ge Ge Ge Ge Ge Ge Ge Ge Ge Ge Ge Ge Ge Ge H H Ge Ge Ge Ge Ge Ge Ge Ge Ge Ge Ge Ge Ge Ge Ge Ge H H", "substrate_atoms": 96, "positions_from_the_learned_potential_A": [[-5.75, -2.8, 6.72], [-4.31, -2.27, 7.69], [-5.75, -1.2, 8.46], [-4.31, -3.48, 9.08], [-5.75, -4.4, 9.89], [-4.31, -0.85, 10.74], [-5.75, -3.05, 11.24], [-4.31, -2.2, 12.09], [-5.75, -1.34, 12.95], [-4.31, -3.54, 13.44], [-5.75, -4.4, 14.29], [-4.31, -0.86, 15.15], [-5.75, -3.06, 15.64], [-4.31, -2.2, 16.49], [-5.75, -1.34, 17.35], [-4.31, -3.54, 17.84], [-5.75, -4.4, 18.69], [-4.31, -0.85, 19.55], [-5.74, -3.07, 20.06], [-4.3, -2.17, 20.89], [-5.78, -1.3, 21.65], [-4.32, -3.42, 22.37], [-5.72, -4.47, 22.96], [-4.5, -0.82, 24.0], [-2.88, -2.8, 6.72], [-1.44, -2.27, 7.69], [-2.88, -1.2, 8.46], [-1.44, -3.48, 9.08], [-2.88, -4.4, 9.89], [-1.44, -0.85, 10.74], [-2.88, -3.05, 11.24], [-1.44, -2.2, 12.09], [-2.88, -1.34, 12.95], [-1.44, -3.54, 13.44], [-2.88, -4.4, 14.29], [-1.44, -0.86, 15.15], [-2.88, -3.06, 15.64], [-1.44, -2.2, 16.49], [-2.88, -1.34, 17.35], [-1.44, -3.54, 17.84], [-2.88, -4.4, 18.69], [-1.45, -0.85, 19.55], [-2.88, -3.06, 20.07], [-1.46, -2.17, 20.86], [-2.89, -1.29, 21.78], [-1.37, -3.43, 22.26], [-2.77, -4.28, 23.22], [-1.47, -0.89, 24.01], [-5.75, -7.2, 6.72], [-4.31, -6.67, 7.69], [-5.75, -5.6, 8.46], [-4.31, -7.88, 9.08], [-5.75, -8.8, 9.89], [-4.31, -5.25, 10.74], [-5.75, -7.45, 11.24], [-4.31, -6.6, 12.09], [-5.75, -5.74, 12.95], [-4.31, -7.94, 13.44], [-2.88, 0.0, 14.29], [-4.31, -5.26, 15.15], [-5.75, -7.46, 15.64], [-4.31, -6.6, 16.49], [-5.75, -5.74, 17.35], [-4.31, -7.94, 17.84], [-2.88, 0.0, 18.69], [-4.31, -5.26, 19.57], [-5.74, -7.48, 20.1], [-4.28, -6.59, 20.91], [-5.72, -5.75, 21.74], [-4.3, -7.85, 22.43], [-5.88, -8.73, 23.26], [-4.29, -5.11, 24.04], [-2.88, -7.2, 6.72], [-7.19, -6.67, 7.69], [-2.88, -5.6, 8.46], [-7.19, -7.88, 9.08], [-2.88, -8.8, 9.89], [-7.19, -5.25, 10.74], [-2.88, -7.45, 11.24], [-7.19, -6.6, 12.09], [-2.88, -5.74, 12.95], [-7.19, -7.94, 13.44], [0.0, 0.0, 14.29], [-7.19, -5.26, 15.15], [-2.88, -7.46, 15.64], [-7.19, -6.6, 16.49], [-2.88, -5.74, 17.35], [-7.19, -7.94, 17.84], [0.0, 0.0, 18.69], [-7.19, -5.25, 19.57], [-2.88, -7.47, 20.08], [-7.21, -6.59, 20.91], [-2.87, -5.65, 21.8], [-7.27, -7.85, 22.3], [-5.8, -0.15, 23.0], [-7.04, -5.09, 24.02], [-5.61, -0.66, 46.09], [-4.18, -2.14, 44.75], [-5.62, -3.61, 43.37], [-1.3, -2.14, 41.98], [-5.62, -0.67, 40.6], [-4.18, -8.01, 39.22], [-2.74, -0.67, 37.84], [-1.3, -2.14, 36.46], [-5.62, -0.67, 35.08], [-4.18, -2.14, 33.7], [-5.62, -3.61, 32.32], [-1.3, -2.14, 30.94], [-5.59, -0.7, 29.61], [-4.25, -2.13, 28.13], [-5.77, -3.49, 26.67], [-1.94, -2.34, 25.2], [-0.72, -1.48, 47.04], [-7.6, -8.63, 47.01], [-2.73, -3.6, 46.09], [-7.06, -5.07, 44.75], [-2.74, -6.54, 43.37], [-4.18, -5.07, 41.98], [-2.74, -3.61, 40.6], [-4.18, -2.14, 39.22], [-5.62, -3.61, 37.84], [-4.18, -5.07, 36.46], [-2.74, -3.61, 35.08], [-7.05, -5.07, 33.7], [-2.74, -6.54, 32.32], [-4.18, -5.07, 30.94], [-2.79, -3.58, 29.55], [-7.08, -5.0, 28.16], [-2.59, -6.6, 26.74], [-4.67, -5.6, 25.83], [-3.6, -4.41, 47.04], [-1.85, -2.76, 47.01], [-5.61, -6.53, 46.09], [-4.18, -8.0, 44.75], [-2.74, -0.67, 43.37], [-7.05, -8.01, 41.98], [-5.62, -6.54, 40.6], [-7.05, -5.07, 39.22], [-2.74, -6.54, 37.84], [-7.05, -8.01, 36.46], [-5.62, -6.54, 35.08], [-4.18, -8.01, 33.7], [-2.74, -0.67, 32.32], [-7.05, -8.01, 30.94], [-5.58, -6.54, 29.5], [-4.05, -8.08, 28.17], [-2.76, -0.65, 26.84], [-6.3, -7.48, 25.47], [-6.47, -7.35, 47.04], [-4.73, -5.7, 47.01]], "relaxed_positions_A": [[-5.75, -2.8, 6.72], [-4.31, -2.27, 7.69], [-5.75, -1.2, 8.46], [-4.31, -3.48, 9.08], [-5.75, -4.4, 9.89], [-4.31, -0.85, 10.74], [-5.75, -3.05, 11.24], [-4.31, -2.2, 12.09], [-5.75, -1.34, 12.95], [-4.31, -3.54, 13.44], [-5.75, -4.4, 14.29], [-4.31, -0.86, 15.15], [-5.75, -3.06, 15.64], [-4.31, -2.2, 16.49], [-5.75, -1.34, 17.35], [-4.31, -3.54, 17.84], [-5.75, -4.4, 18.69], [-4.31, -0.86, 19.53], [-5.74, -3.07, 20.05], [-4.29, -2.18, 20.89], [-5.77, -1.29, 21.62], [-4.31, -3.41, 22.36], [-5.71, -4.47, 22.94], [-4.49, -0.86, 23.96], [-2.88, -2.8, 6.72], [-1.44, -2.27, 7.69], [-2.88, -1.2, 8.46], [-1.44, -3.48, 9.08], [-2.88, -4.4, 9.89], [-1.44, -0.85, 10.74], [-2.88, -3.05, 11.24], [-1.44, -2.2, 12.09], [-2.88, -1.34, 12.95], [-1.44, -3.54, 13.44], [-2.88, -4.4, 14.29], [-1.44, -0.86, 15.15], [-2.88, -3.06, 15.64], [-1.44, -2.2, 16.49], [-2.88, -1.34, 17.35], [-1.44, -3.54, 17.84], [-2.88, -4.4, 18.69], [-1.45, -0.87, 19.52], [-2.88, -3.07, 20.06], [-1.46, -2.18, 20.86], [-2.89, -1.29, 21.76], [-1.37, -3.42, 22.26], [-2.75, -4.12, 23.39], [-1.44, -0.91, 24.0], [-5.75, -7.2, 6.72], [-4.31, -6.67, 7.69], [-5.75, -5.6, 8.46], [-4.31, -7.88, 9.08], [-5.75, -8.8, 9.89], [-4.31, -5.25, 10.74], [-5.75, -7.45, 11.24], [-4.31, -6.6, 12.09], [-5.75, -5.74, 12.95], [-4.31, -7.94, 13.44], [-2.88, 0.0, 14.29], [-4.31, -5.26, 15.15], [-5.75, -7.46, 15.64], [-4.31, -6.6, 16.49], [-5.75, -5.74, 17.35], [-4.31, -7.94, 17.84], [-2.88, 0.0, 18.69], [-4.31, -5.27, 19.53], [-5.73, -7.48, 20.09], [-4.26, -6.6, 20.92], [-5.72, -5.76, 21.71], [-4.3, -7.86, 22.43], [-5.87, -8.73, 23.26], [-4.28, -5.11, 24.01], [-2.88, -7.2, 6.72], [-7.19, -6.67, 7.69], [-2.88, -5.6, 8.46], [-7.19, -7.88, 9.08], [-2.88, -8.8, 9.89], [-7.19, -5.25, 10.74], [-2.88, -7.45, 11.24], [-7.19, -6.6, 12.09], [-2.88, -5.74, 12.95], [-7.19, -7.94, 13.44], [0.0, 0.0, 14.29], [-7.19, -5.26, 15.15], [-2.88, -7.46, 15.64], [-7.19, -6.6, 16.49], [-2.88, -5.74, 17.35], [-7.19, -7.94, 17.84], [0.0, 0.0, 18.69], [-7.19, -5.26, 19.55], [-2.88, -7.49, 20.05], [-7.22, -6.6, 20.91], [-2.86, -5.69, 21.75], [-7.25, -7.87, 22.29], [-5.79, -0.15, 22.99], [-7.02, -5.08, 24.01], [-5.62, -0.67, 46.04], [-4.19, -2.15, 44.7], [-5.63, -3.62, 43.33], [-1.31, -2.15, 41.94], [-5.62, -0.68, 40.55], [-4.19, -8.02, 39.17], [-2.75, -0.68, 37.79], [-1.31, -2.15, 36.41], [-5.62, -0.68, 35.03], [-4.19, -2.15, 33.65], [-5.62, -3.62, 32.27], [-1.31, -2.15, 30.89], [-5.6, -0.71, 29.57], [-4.27, -2.12, 28.1], [-5.76, -3.52, 26.63], [-1.89, -2.31, 25.22], [-0.73, -1.49, 46.99], [-7.61, -8.64, 46.96], [-2.74, -3.6, 46.04], [-7.07, -5.08, 44.7], [-2.75, -6.55, 43.33], [-4.19, -5.08, 41.94], [-2.75, -3.62, 40.55], [-4.19, -2.15, 39.17], [-5.62, -3.62, 37.79], [-4.19, -5.08, 36.41], [-2.75, -3.62, 35.03], [-7.06, -5.08, 33.65], [-2.75, -6.55, 32.27], [-4.19, -5.08, 30.89], [-2.8, -3.6, 29.49], [-7.1, -5.03, 28.11], [-2.59, -6.62, 26.67], [-4.65, -5.59, 25.79], [-3.61, -4.42, 46.99], [-1.86, -2.77, 46.96], [-5.62, -6.54, 46.04], [-4.19, -8.01, 44.7], [-2.75, -0.68, 43.33], [-7.06, -8.01, 41.94], [-5.62, -6.55, 40.55], [-7.06, -5.08, 39.17], [-2.75, -6.55, 37.79], [-7.06, -8.02, 36.41], [-5.62, -6.55, 35.03], [-4.19, -8.02, 33.65], [-2.75, -0.68, 32.27], [-7.06, -8.02, 30.89], [-5.59, -6.55, 29.45], [-4.04, -8.09, 28.13], [-2.8, -0.62, 26.81], [-6.29, -7.46, 25.42], [-6.48, -7.36, 46.99], [-4.73, -5.71, 46.96]], "largest_force_eV_per_A": 0.139}, "run_times": ["structure search with the learned potential PET-MAD and D3 (150 atoms): 382 s on 16 vCPUs (AMD EPYC).", "r²SCAN+rVV10 potentials and edges of a bulk crystal in our DFT code, 2 runs (2 to 6 atoms): 3 to 4 s each on 16 vCPUs (AMD EPYC).", "HSE06 band edges of a bulk crystal in our DFT code, 2 runs (2 to 6 atoms): 4 to 5 s each on 16 vCPUs (AMD EPYC).", "r²SCAN+rVV10 relaxation of a slab in our DFT code, 3 runs (54 to 150 atoms): 108 to 885 s each on 16 vCPUs (AMD EPYC, Intel Xeon).", "r²SCAN+rVV10 single point of a slab in our DFT code, 3 runs (54 to 150 atoms): 36 to 223 s each on 16 vCPUs (AMD EPYC)."]}